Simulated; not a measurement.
{"material": "amorphous Al₆₆Si₂₄Ta₁₀ oxide", "family": "silicate, aluminate and oxynitride glasses", "design": {"Al": 66, "Mg": 0, "Sr": 0, "La": 0, "Y": 0, "Sc": 0, "Ta": 10, "Ti": 0, "nitrogen": 0}, "nominal_atomic_percent": {"Al": 24.27, "Si": 8.82, "Ta": 3.68, "O": 63.23}, "method": "One small cell of this glass, which a learned potential quenched from the melt. r²SCAN in the DFT code relaxed the atoms without spin, in a cell whose volume the potential had set, and HSE06 was run on the result. A gap lies between a cell's highest filled and lowest empty levels at Γ, so tail and defect states count. The formation energy is from the elements' crystals and O₂ and N₂ molecules, with no correction. The quench is many orders of magnitude faster than any real melt's, and the glass has no hydrogen or pores, so a deposited film may be denser or lighter. This composition may crystallise or unmix when it is really melted.", "check_against_measurements": "None of these values has been checked against measurements.", "atoms_in_the_cell": {"Al": 19, "O": 50, "Si": 7, "Ta": 3}, "shows_crystalline_order": false, "formation_energy_ev_per_atom": -3.031, "r2scan_gap_ev": 3.724, "hse06_gap_ev": 4.905, "relaxation": {"converged": true, "steps": 9, "energy_change_ev": -0.116, "largest_force_left_ev_per_angstrom": 0.04}, "structure_from_the_learned_potential": {"cubic_cell_side_angstrom": 10.06, "positions_angstrom": {"Al": [[6.731, 4.193, 8.108], [4.845, 1.989, 6.829], [3.217, 9.692, 3.276], [6.016, 6.311, 3.347], [9.535, 8.156, 7.651], [6.039, 1.213, 3.98], [7.265, 6.763, 9.606], [3.335, 9.455, 7.65], [8.811, 7.687, 2.129], [5.984, 2.04, 9.789], [3.635, 2.28, 1.578], [1.487, 1.564, 3.936], [8.532, 0.144, 9.969], [0.934, 8.49, 4.534], [8.058, 8.558, 4.737], [8.843, 1.507, 4.932], [8.825, 2.427, 2.258], [2.031, 6.831, 2.025], [5.077, 8.877, 5.725]], "O": [[9.845, 1.622, 3.433], [1.089, 7.444, 8.014], [6.448, 3.323, 0.784], [8.18, 6.176, 0.94], [3.577, 5.698, 8.449], [7.159, 2.277, 2.887], [5.736, 2.693, 8.191], [2.57, 5.551, 3.083], [4.831, 2.646, 2.833], [8.722, 8.927, 0.96], [9.446, 9.903, 8.438], [4.743, 10.046, 4.334], [3.5, 3.786, 0.636], [5.488, 5.278, 1.924], [4.5, 1.333, 0.351], [6.775, 0.452, 9.81], [1.845, 0.156, 7.6], [2.125, 8.272, 2.988], [8.283, 7.288, 8.382], [1.9, 10.038, 4.621], [6.041, 7.79, 0.227], [0.098, 4.378, 0.016], [8.303, 3.117, 5.229], [6.117, 5.432, 9.192], [0.316, 6.502, 1.754], [9.529, 8.466, 3.545], [5.817, 2.414, 5.36], [9.923, 1.165, 6.189], [3.335, 2.768, 6.843], [6.58, 4.713, 6.486], [2.573, 1.253, 2.531], [4.394, 9.236, 2.003], [1.834, 3.049, 4.727], [9.58, 8.413, 5.907], [7.386, 7.379, 3.263], [3.212, 6.707, 0.763], [1.486, 4.761, 6.88], [9.075, 1.869, 0.523], [6.644, 8.232, 5.72], [4.591, 6.983, 4.165], [6.482, 4.555, 3.849], [1.943, 7.034, 5.201], [4.744, 0.241, 6.96], [8.207, 3.457, 8.609], [0.528, 2.233, 8.535], [3.492, 5.072, 5.549], [3.701, 9.008, 9.269], [9.088, 4.126, 2.318], [7.576, 0.329, 4.519], [3.725, 8.006, 6.685]], "Si": [[6.078, 3.634, 2.363], [0.454, 0.882, 7.625], [2.464, 3.781, 5.984], [9.48, 5.223, 1.238], [9.514, 3.041, 9.393], [3.168, 6.206, 4.389], [6.861, 3.751, 5.268]], "Ta": [[5.073, 9.369, 0.342], [4.326, 5.375, 0.159], [2.387, 6.445, 7.188]]}}, "structure_relaxed_by_dft": {"cubic_cell_side_angstrom": 10.06, "positions_angstrom": {"Al": [[6.739, 4.213, 8.088], [4.838, 2.007, 6.848], [3.217, 9.696, 3.266], [6.006, 6.299, 3.336], [9.544, 8.138, 7.635], [6.07, 1.173, 4.035], [7.274, 6.783, 9.601], [3.346, 9.461, 7.682], [8.788, 7.688, 2.133], [5.99, 2.056, 9.797], [3.63, 2.311, 1.573], [1.476, 1.56, 3.932], [8.524, 0.135, 9.957], [0.933, 8.486, 4.525], [8.068, 8.534, 4.754], [8.848, 1.518, 4.949], [8.793, 2.411, 2.264], [2.033, 6.816, 2.022], [5.112, 8.881, 5.778]], "O": [[9.826, 1.606, 3.433], [1.118, 7.417, 7.969], [6.471, 3.322, 0.8], [8.174, 6.179, 0.948], [3.579, 5.711, 8.455], [7.117, 2.231, 2.888], [5.712, 2.737, 8.21], [2.534, 5.522, 3.075], [4.777, 2.734, 2.834], [8.687, 8.926, 0.961], [9.453, 9.885, 8.428], [4.744, 10.04, 4.368], [3.495, 3.819, 0.606], [5.478, 5.275, 1.914], [4.512, 1.351, 0.371], [6.77, 0.463, 9.784], [1.851, 0.158, 7.576], [2.137, 8.274, 2.953], [8.318, 7.243, 8.368], [1.904, 10.031, 4.593], [6.025, 7.805, 0.185], [0.067, 4.372, 0.008], [8.31, 3.127, 5.23], [6.143, 5.44, 9.191], [0.318, 6.479, 1.745], [9.525, 8.458, 3.542], [5.823, 2.411, 5.377], [9.949, 1.188, 6.192], [3.315, 2.761, 6.838], [6.574, 4.736, 6.464], [2.567, 1.271, 2.518], [4.456, 9.279, 2.023], [1.803, 3.053, 4.72], [9.596, 8.413, 5.905], [7.373, 7.372, 3.268], [3.265, 6.718, 0.795], [1.489, 4.763, 6.872], [9.051, 1.863, 0.522], [6.669, 8.223, 5.762], [4.578, 6.95, 4.135], [6.5, 4.539, 3.843], [1.97, 7.039, 5.191], [4.761, 0.256, 7.014], [8.207, 3.427, 8.568], [0.535, 2.223, 8.551], [3.488, 5.051, 5.527], [3.646, 9.034, 9.323], [9.066, 4.113, 2.313], [7.596, 0.32, 4.564], [3.75, 8.015, 6.714]], "Si": [[6.067, 3.638, 2.366], [0.458, 0.88, 7.632], [2.457, 3.776, 5.97], [9.461, 5.216, 1.236], [9.499, 3.035, 9.389], [3.165, 6.176, 4.366], [6.865, 3.749, 5.268]], "Ta": [[5.065, 9.394, 0.337], [4.342, 5.393, 0.151], [2.413, 6.429, 7.163]]}}, "run_times": ["a learned potential's quench at 7 K/ps in LAMMPS, 4 melts to a run, 4 runs (400 to 402 atoms): 3,631 to 4,289 s each on 4 vCPUs (AMD EPYC).", "a learned potential's quench of 6 small cells in LAMMPS (79 atoms): 223 s on 4 vCPUs (AMD EPYC).", "r²SCAN relaxation, 6 runs (79 atoms): 27 to 68 s each on 16 vCPUs (AMD EPYC).", "r²SCAN single point, 6 runs (79 atoms): 6 to 11 s each on 16 vCPUs (AMD EPYC, Intel Xeon).", "HSE06 single point, 6 runs (79 atoms): 13 to 36 s each on 16 vCPUs (AMD EPYC, Intel Xeon)."]}